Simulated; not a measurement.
{"formula": "Ba6Rh5O15", "space_group": "R32", "property": "Bader charges", "method": {"name": "r²SCAN, with Bader's analysis of the density", "program": "our DFT code", "known_error": "In our tests on over 100 crystals, our DFT code's and VASP's mean charges of an element differed by 0.01 e in the median, and by about 0.3 e at most, in perchlorates, where our DFT code's match a calculation with all the electrons."}, "notes": ["Sites are numbered by element in the order of the structure's list, and are given only where an element's atoms differ by 0.05 e or more.", "A Bader charge is not an oxidation state: in a salt it's usually smaller, and in an alloy it also counts how the atoms share the space.", "Our own script averages the atoms' charges, and gives any maximum of the density on a bond between two like atoms of a non-metal or metalloid to those atoms.", "The remaining notes are on the crystal's structure and ground state.", "r²SCAN can choose the wrong magnetic order, or give one to a crystal that really has none."], "caution": "The crystal's structure or ground state is in some doubt; see the notes after the results.", "values": {"mean_charges_e": {"Ba": 1.61, "Rh": 1.38, "O": -1.1}, "charges_of_unlike_sites_e": {"Rh1": 1.35, "Rh2": 1.38, "Rh3": 1.41, "O1": -1.11, "O2": -1.14, "O3": -1.06}, "mean_basin_volumes_Å3": {"Ba": 23.1, "Rh": 11.7, "O": 13.0}}, "structure": {"cell": {"a": 10.118, "c": 13.233}, "sites": [["Ba", "9d", 0.6443, 0, 0], ["Ba", "9e", 0.3262, 0, 0.5], ["Rh", "3a", 0, 0, 0], ["Rh", "6c", 0, 0, 0.2116], ["Rh", "6c", 0, 0, 0.4057], ["O", "9e", 0.8416, 0, 0.5], ["O", "18f", 0.0124, 0.1643, 0.6876], ["O", "18f", 0.0268, 0.8697, 0.1109]], "relaxed_in": "r²SCAN", "starting_structure": "a guess, made by putting other elements into another crystal's structure, and relaxing or resizing it with learned potentials"}, "ground_state": {"method": "r²SCAN", "program": "our DFT code", "energy_above_hull_meV_per_atom": 0, "magnetic_order": "antiferromagnetic"}, "notes_on_the_results": {"notes": ["The remaining notes are on the crystal's structure and ground state.", "In its magnetic order, a distortion shifts atoms by up to 0.05 Å, which is averaged out in the structure that is given.", "Without a U, the gap in r²SCAN of a compound with moments on an open d shell can be several times too narrow.", "The ground state leaves out spin–orbit coupling, which is strong on Rh, and can change or remove the moments, and with them the order and any gap."]}, "run_times": {"this_property": ["Our DFT code, r²SCAN single point with Bader charges (52 atoms, 50 k-points, spin-polarised): 2.7 min on 16 vCPUs (AMD EPYC)."]}}